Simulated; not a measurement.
{"series": "Adsorption of NHx on β-Si₃N₄(0001) with 6.0 OH and 6.0 NH per nm²", "what_changes": "the number of H", "about": "These values are gathered from the members' own records, and the series may have further members that aren't given here. A pair of members is compared in the methods that have both. The methods disagree on it if two put it in opposite orders, each by more than any stated margin, and it's otherwise too close to tell if one is within that margin. Signs are counted likewise. A percentage is null where the mean size is within the margin. Agreement between methods doesn't show that they're right.", "quantities": [{"quantity": "adsorption energy, in eV", "methods_and_checks": ["Plane-wave PAW DFT, with one adsorbate in a periodic slab's cell. A learned potential proposed the poses, r²SCAN+rVV10 relaxed the best, and the other functionals took its lowest structure, which they relaxed again on metals and left as it was elsewhere, so another form may be lower in them. Each value is for the lowest structure found in which the adsorbate stays whole, counted from the clean slab and the free adsorbate, and is negative for binding. A member that reacted in every start, or in effect in its lowest structure, is missing. Reactions weren't searched for and no barrier was calculated, so a member with no remark on a lower product may be only metastable too. Members can also differ in their cell, as each one's coverage shows, and unlike surfaces in their slab's thickness and in how fully they're ended."], "members": [{"member": "N", "note": "0.7 per nm²; N bonded to the surface's Si at 1.73 Å, hydrogen-bonded, with 1 Si–N bond of the slab opened; counted from a metastable form of the clean slab; its class is unchecked against measurements", "r²SCAN+rVV10": -1.3, "rev-vdW-DF2": -1.66, "RPBE-D3": -1.42, "HSE06-D3": -1.36, "ωB97M-V": -1.25}, {"member": "NH2", "note": "0.7 per nm²; hydrogen-bonded; counted from a metastable form of the clean slab; its class is unchecked against measurements", "r²SCAN+rVV10": -0.55, "rev-vdW-DF2": -0.56, "RPBE-D3": -0.51, "HSE06-D3": -0.53, "ωB97M-V": -0.5}, {"member": "NH3", "note": "0.7 per nm²; hydrogen-bonded; counted from a metastable form of the clean slab; its class is unchecked against measurements", "r²SCAN+rVV10": -0.67, "rev-vdW-DF2": -0.66, "RPBE-D3": -0.62, "HSE06-D3": -0.67, "ωB97M-V": -0.59}], "agreement": {"margin": 0.05, "all methods": {"on_each_member's_sign": {"agree": 3, "disagree": 0}, "on_each_pair's_order": {"agree": 3, "disagree": 0}}, "rev-vdW-DF2 against r²SCAN+rVV10": {"on_each_member's_sign": {"agree": 3, "disagree": 0}, "on_each_pair's_order": {"agree": 3, "disagree": 0}, "mean_difference": -0.12, "mean_absolute_difference_as_percent_of_the_mean_size": 15.1, "mean_absolute_difference_in_changes_between_members_as_percent_of_their_mean_size": 49.3}, "RPBE-D3 against r²SCAN+rVV10": {"on_each_member's_sign": {"agree": 3, "disagree": 0}, "on_each_pair's_order": {"agree": 3, "disagree": 0}, "mean_difference": -0.01, "mean_absolute_difference_as_percent_of_the_mean_size": 8.3, "mean_absolute_difference_in_changes_between_members_as_percent_of_their_mean_size": 22.7}, "HSE06-D3 against r²SCAN+rVV10": {"on_each_member's_sign": {"agree": 3, "disagree": 0}, "on_each_pair's_order": {"agree": 3, "disagree": 0}, "mean_difference": -0.0133, "mean_absolute_difference_as_percent_of_the_mean_size": 3.2, "mean_absolute_difference_in_changes_between_members_as_percent_of_their_mean_size": 10.7}, "ωB97M-V against r²SCAN+rVV10": {"on_each_member's_sign": {"agree": 3, "disagree": 0}, "on_each_pair's_order": {"agree": 3, "disagree": 0}, "mean_difference": 0.06, "mean_absolute_difference_as_percent_of_the_mean_size": 7.1, "mean_absolute_difference_in_changes_between_members_as_percent_of_their_mean_size": 4.0}}}]}